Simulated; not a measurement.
{"subject": "Diffusion of C as an interstitial along the coincidence interface of IrAl(110) with Ta-terminated WC-type TaN(0001)", "series": ["Interstitials diffusing along the coincidence interface of IrAl(110) with Ta-terminated WC-type TaN(0001), in which the moving element changes", "Diffusion of C as an interstitial along interfaces of IrAl (CsCl type), in which the liner or cap changes"], "method": "Plane-wave PAW r²SCAN, at a cutoff of 570 eV, with no spin–orbit coupling, zero-point energy, tunnelling or entropy. The periodic cell has 220 sites and one defect, 9.9 Å from its images. Its size is fixed, as are the atoms at its second interface, 13.0 Å away through the IrAl and 11.1 Å on the other side. The perfect crystal's cell has 128 sites, and meshes that are about as dense. The perfect crystal's lowest form, and another that our calculation of its segregation found, were also relaxed in r²SCAN in a cell of 432 sites, where that method puts the other one lower. That changes its lowest energy by -0.18 eV in r²SCAN, and the segregation energies count from there. PBEsol and RPBE take r²SCAN's change. The perfect crystal's barriers are still the smaller cell's. A learned potential proposed the defect's forms and the hops between them, some of several atoms at once, from 4.5 Å into the IrAl, where heights are negative, to 1.0 Å beyond the interface. The guest wasn't tried on the sites of the TaN or inside that, where it may lie lower. An optimiser of ours then relaxed on r²SCAN's forces the forms that might be lowest, and the forms and saddles of the lowest routes, aiming at 0.03 eV/Å, on 4 k-points and with a Gaussian smearing of 0.25 eV. Those runs had no spin. Hops in which atoms pass from site to site in a ring round the cell, or that take an antisite about half its width from the rest of the defect, were left out. Each relaxed hop was traced from end to end, in steps that move no atom by more than about 1 Å, so a short one may have no points but its ends and its top. No frequencies were calculated. Each energy is a single point on 21 k-points, with a search for lower electronic states, extrapolated from a smearing of 0.15 eV. There the program solves a few k-points and interpolates to the rest, and the search's trials take a coarser mesh. The other methods are such single points on r²SCAN's deciding structures, on 21 k-points, scaled to their own volume of IrAl: PBEsol (480 eV, lengths × 0.9984) and RPBE (480 eV, lengths × 1.0128). Lengths, charges and moments are r²SCAN's. A route is a chain of hops that carries C on without end, at least partly along the named direction, and its migration barrier is its highest point over that defect's lowest form. Each migration barrier counts from the lowest state in its own cell, so where the interface binds the mover it can have a higher one than the crystal and still carry more.", "known_errors": "In random cases without a gap, a second search, twice as hard and on another potential, changed the easiest direction's value by 0.03 eV on average (2% of the mean value), and by over 0.1 eV in 4 of 32, and the other direction's by 0.02 eV on average (1% of the mean value), and by over 0.1 eV in 3 of 32. In tests, mostly of metals' grain boundaries, a new search in a cell of about twice the area changed the easiest direction's value by 0.15 eV on average (8% of the mean value), and by over 0.1 eV in 7 of 12, and the other direction's by 0.13 eV on average (6% of the mean value), and by over 0.1 eV in 3 of 11. One ordered boundary or interface at 0 K isn't a real one, which is more disordered and has many routes. Perfect IrAl is barely stable against vacancies, and in r²SCAN slightly unstable. ", "lab_check": "This sort missed its lab check, of activation energies along wires' interfaces. Differences between liners or caps were off by 0.39 eV, or 128% of their measured size. Real liners and caps are often amorphous, and ours are crystals.", "clean_interface": {"method": "r²SCAN", "surface_cells_of_wire_and_partner": [9, 16], "angle_between_their_shortest_lattice_vectors_deg": 5.9, "wire_strain_percent": 0, "partner_principal_strains_percent": [-0.4, -4.2], "wire_thickness_A": 13.0, "partner_thickness_A": 11.1, "wire_atoms_in_a_full_layer": 18, "wire_atoms_added_at_the_interface": 0, "wires_outer_layers": [{"atoms": 18, "spacing_from_the_partners_first_layer_A": 2.38}], "pairs_across_the_interface": {"Al-N": {"shortest_A": 3.87}, "Al-Ta": {"shortest_A": 2.74, "within_3.49_A": {"pairs_per_nm2": 24.5, "mean_A": 2.96}}, "Ir-N": {"shortest_A": 3.82}, "Ir-Ta": {"shortest_A": 2.73, "within_3.73_A": {"pairs_per_nm2": 27.2, "mean_A": 3.01}}}, "work_of_separation_J_m2": 4.76, "work_of_parting_one_layer_within_the_wire_J_m2": 3.9, "found_by": "learned potentials' searches over translations and the number of the wire's formula units, with the lowest forms relaxed in r²SCAN. The orientation and termination were chosen, and the interface was kept sharp."}, "in_the_perfect_crystal": [{"defect": "C as an interstitial", "searched": {"PET-MAD": {"starts": 23, "forms": 2, "paths": 17}, "r²SCAN": {"forms": 2, "paths": 1}}, "forms": [{"form": "A", "C": {"neighbours_A": {"Al": [1.84, 1.84], "Ir": [2.17, 2.17, 2.18, 2.18]}, "next_atom_beyond_those_A": 3.31, "Voronoi_volume_A3": 8.7, "Bader_charge_e": -1.79}, "over_the_lowest_form_eV": {"r²SCAN": 0.0}}, {"form": "B", "C": {"neighbours_A": {"Ir": [1.88, 1.88], "Al": [2.1, 2.1, 2.1, 2.11]}, "next_atom_beyond_those_A": 3.34, "Voronoi_volume_A3": 8.3, "Bader_charge_e": -1.98}, "over_the_lowest_form_eV": {"r²SCAN": 0.11}}], "main_hops": [{"hop": 1, "between_forms": ["A", "B"], "atoms_that_move_A": [["C", 1.49]], "C_at_the_top": {"neighbours_A": {"Al": [1.88, 1.99], "Ir": [1.92, 1.93]}, "next_atom_beyond_those_A": 2.39, "Voronoi_volume_A3": 8.9, "Bader_charge_e": -1.73}, "top_over_its_two_ends_eV": {"r²SCAN": [0.23, 0.12]}, "top_over_the_lowest_form_eV": {"r²SCAN": 0.23}}], "lowest_route_in_any_direction": {"hops_in_a_repeat": 2, "repeat_A": 2.99, "highest_hop": 1, "migration_barrier_eV": {"r²SCAN": 0.23, "PBEsol": 0.22, "RPBE": 0.15}}}], "at_the_interface": [{"defect": "C as an interstitial", "searched": {"PET-MAD": {"starts": 224, "forms": 45, "paths": 238}, "r²SCAN": {"forms": 21, "paths": 20, "further_tops_looked_at": 9}}, "forms": [{"form": "A", "C": {"height_A": -0.17, "neighbours_A": {"Al": [1.95], "Ir": [2.05, 2.23], "Ta": [2.08, 2.13, 2.31]}, "next_atom_beyond_those_A": 2.86, "Voronoi_volume_A3": 9.5}, "over_the_lowest_form_eV": {"r²SCAN": 0.0}}, {"form": "B", "C": {"height_A": -0.17, "neighbours_A": {"Al": [1.99], "Ir": [2.02, 2.24], "Ta": [2.06, 2.18, 2.35]}, "next_atom_beyond_those_A": 2.87, "Voronoi_volume_A3": 9.6}, "over_the_lowest_form_eV": {"r²SCAN": 0.03}}, {"form": "C", "C": {"height_A": -0.11, "neighbours_A": {"Al": [1.91], "Ta": [2.07, 2.1, 2.21], "Ir": [2.1, 2.19]}, "next_atom_beyond_those_A": 2.79, "Voronoi_volume_A3": 9.2, "Bader_charge_e": -1.81}, "over_the_lowest_form_eV": {"r²SCAN": 0.29}}, {"form": "D", "C": {"height_A": -0.06, "neighbours_A": {"Ir": [1.99], "Ta": [2.02, 2.11, 2.28], "Al": [2.03, 2.13]}, "next_atom_beyond_those_A": 3.05, "Voronoi_volume_A3": 9.2, "Bader_charge_e": -2.13}, "over_the_lowest_form_eV": {"r²SCAN": 1.01}}, {"form": "E", "C": {"height_A": -0.07, "neighbours_A": {"Al": [1.98, 2.16], "Ir": [2.05], "Ta": [2.06, 2.09, 2.3]}, "next_atom_beyond_those_A": 3.0, "Voronoi_volume_A3": 9.4, "Bader_charge_e": -2.13}, "over_the_lowest_form_eV": {"r²SCAN": 1.02}}, {"form": "F", "C": {"height_A": -0.05, "neighbours_A": {"Ir": [1.95], "Ta": [1.97, 2.16, 2.26], "Al": [2.09, 2.1]}, "next_atom_beyond_those_A": 3.08, "Voronoi_volume_A3": 9.1, "Bader_charge_e": -2.11}, "over_the_lowest_form_eV": {"r²SCAN": 1.11}}, {"form": "G", "C": {"height_A": -0.04, "neighbours_A": {"Al": [1.88, 2.38], "Ta": [1.98, 2.17, 2.21], "Ir": [2.12]}, "next_atom_beyond_those_A": 2.76, "Voronoi_volume_A3": 9.5, "Bader_charge_e": -1.96}, "over_the_lowest_form_eV": {"r²SCAN": 1.25}}, {"form": "H", "C": {"height_A": -0.12, "neighbours_A": {"Al": [1.84], "Ta": [1.96, 2.23, 2.35], "Ir": [2.15, 2.22]}, "next_atom_beyond_those_A": 2.85, "Voronoi_volume_A3": 9.6, "Bader_charge_e": -1.78}, "over_the_lowest_form_eV": {"r²SCAN": 1.82}}], "main_hops": [{"hop": 1, "between_forms": ["D", "H"], "atoms_that_move_A": [["C", 1.5]], "C_at_the_top": {"height_A": -0.09, "neighbours_A": {"Al": [1.87], "Ta": [1.96, 2.13], "Ir": [2.08]}, "next_atom_beyond_those_A": 2.48, "Voronoi_volume_A3": 9.9, "Bader_charge_e": -1.77}, "top_over_its_two_ends_eV": {"r²SCAN": [0.95, 0.14]}, "top_over_the_lowest_form_eV": {"r²SCAN": 1.96}}, {"hop": 2, "between_forms": ["F", "H"], "atoms_that_move_A": [["C", 1.42]], "C_at_the_top": {"height_A": -0.01, "neighbours_A": {"Al": [1.84], "Ta": [1.96, 2.15, 2.24], "Ir": [2.14]}, "next_atom_beyond_those_A": 2.65, "Voronoi_volume_A3": 9.9}, "top_over_its_two_ends_eV": {"r²SCAN": [0.85, 0.14]}, "top_over_the_lowest_form_eV": {"r²SCAN": 1.97}}, {"hop": 3, "between_forms": ["A", "C"], "atoms_that_move_A": [["C", 2.95]], "C_at_the_top": {"height_A": -0.0, "neighbours_A": {"Ir": [1.91], "Ta": [1.92, 2.15], "Al": [2.05]}, "next_atom_beyond_those_A": 2.4, "Voronoi_volume_A3": 9.8, "Bader_charge_e": -1.8}, "top_over_its_two_ends_eV": {"r²SCAN": [2.22, 1.93]}, "top_over_the_lowest_form_eV": {"r²SCAN": 2.22}}, {"hop": 4, "between_forms": ["E", "G"], "atoms_that_move_A": [["C", 2.26]], "C_at_the_top": {"height_A": -0.09, "neighbours_A": {"Al": [1.83], "Ta": [1.94]}, "next_atom_beyond_those_A": 2.15, "Voronoi_volume_A3": 10.1, "Bader_charge_e": -1.77}, "top_over_its_two_ends_eV": {"r²SCAN": [1.41, 1.18]}, "top_over_the_lowest_form_eV": {"r²SCAN": 2.43}}], "lowest_route_along_[001]": {"hops_in_a_repeat": 12, "repeat_A": {"[001]": 17.96, "[1-10]": 4.23}, "highest_hop": 4, "migration_barrier_eV": {"r²SCAN": 2.43, "PBEsol": 2.45, "RPBE": 2.28}}, "lowest_route_along_[1-10]": {"hops_in_a_repeat": 12, "repeat_A": {"[001]": 17.96, "[1-10]": 4.23}, "highest_hop": 4, "migration_barrier_eV": {"r²SCAN": 2.43, "PBEsol": 2.45, "RPBE": 2.28}}}], "result": {"in the perfect crystal": {"migration_barrier_eV": {"r²SCAN": 0.23, "PBEsol": 0.22, "RPBE": 0.15}}, "along [001]": {"migration_barrier_eV": {"r²SCAN": 2.43, "PBEsol": 2.45, "RPBE": 2.28}}, "along [1-10]": {"migration_barrier_eV": {"r²SCAN": 2.43, "PBEsol": 2.45, "RPBE": 2.28}}, "segregation_energy_eV_negative_if_bound": {"r²SCAN": -4.21, "PBEsol": -4.05, "RPBE": -3.78}, "easiest_top_over_the_lowest_state_in_the_perfect_crystal_eV": {"r²SCAN": -1.78, "PBEsol": -1.6, "RPBE": -1.5}, "easiest_direction_less_the_perfect_crystal_eV": {"r²SCAN": 2.2, "PBEsol": 2.23, "RPBE": 2.13}, "agreement": "The methods agree on the sign. In r²SCAN, PBEsol and RPBE the migration barrier is higher along the interface. They span 0.10 eV, or 4% of the largest.", "with_the_segregation_energy_counted": {"about": "That difference plus the segregation energy is the change in the activation energy of the flux that this defect carries, while it's dilute and in equilibrium with the perfect crystal. A strongly bound one soon fills its sites, and then gains less. Another defect may carry more.", "easiest_direction_less_the_perfect_crystal_eV": {"r²SCAN": -2.01, "PBEsol": -1.81, "RPBE": -1.65}, "agreement": "The methods agree on the sign. In r²SCAN, PBEsol and RPBE that flux has a lower activation energy along the interface. They span 0.36 eV, or 18% of the largest."}, "log10_rates": {"about": "The common logarithm of (kT/h) exp(−E/kT), per second, with that migration barrier as E. The prefactor is assumed, and entropies and correlation are left out, so it may be off by a few powers of ten. It's for a defect that is already there.", "at_100_C": {"easiest direction": {"r²SCAN": -19.9, "PBEsol": -20.2, "RPBE": -17.9, "spread": 2.3}, "perfect crystal": {"r²SCAN": 9.8, "PBEsol": 9.9, "RPBE": 10.9, "spread": 1.1}}, "at_400_C": {"easiest direction": {"r²SCAN": -5.0, "PBEsol": -5.2, "RPBE": -3.9, "spread": 1.3}, "perfect crystal": {"r²SCAN": 11.4, "PBEsol": 11.5, "RPBE": 12.0, "spread": 0.6}}}}, "structures": {"of": "C as an interstitial, at the interface, relaxed in r²SCAN", "cell_A": [[8.9807, 4.2335, 0.0], [-8.9807, 8.4671, 0.0], [-0.5475, 1.3397, 24.128]], "interface_at_z_A": 12.06, "symbols": "Ir Al Ir Al Ir Al Ir Al Ir Al Ir Al Ir Al Ir Al Ir Al N N N N N N N N N N N N N N N N Ta Ta Ta Ta Ta Ta Ta Ta Ta Ta Ta Ta Ta Ta Ta Ta Ir Al Ir Al Ir Al Ir Al Ir Al Ir Al Ir Al Ir Al Ir Al Ir Al Ir Al Ir Al Ir Al Ir Al Ir Al Ir Al Ir Al Ir Al Ir Al Ir Al Ir Al Ir Al Ir Al Ir Al Ir Al Ir Al Ir Al Ir Al Ir Al Ir Al Ir Al Ir Al Ir Al Ir Al Ir Al Ir Al Ir Al Ir Al Ir Al Ir Al Ir Al Ir Al Ir Al Ir Al Ir Al Ta Ta Ta Ta Ta Ta Ta Ta Ta Ta Ta Ta Ta Ta Ta Ta N N N N N N N N N N N N N N N N Ta Ta Ta Ta Ta Ta Ta Ta Ta Ta Ta Ta Ta Ta Ta Ta N N N N N N N N N N N N N N N N Ta Ta Ta Ta Ta Ta Ta Ta Ta Ta Ta Ta Ta Ta Ta Ta C", "lowest_form_A": [[-6.64, 8.97, 0.27], [3.87, 2.61, 0.28], [-3.8, 4.73, 0.18], [-2.27, 6.85, 0.22], [-3.69, 8.99, 0.25], [-2.15, 11.09, 0.26], [8.36, 4.71, 0.3], [0.87, 2.57, 0.29], [-0.78, 4.68, 0.17], [0.72, 6.83, 0.22], [-0.74, 9.01, 0.24], [0.79, 11.09, 0.25], [2.31, 4.66, 0.25], [3.76, 6.8, 0.23], [2.21, 8.99, 0.21], [-5.24, 6.85, 0.24], [5.35, 4.68, 0.31], [-2.18, 2.55, 0.26], [-1.95, 5.71, 20.5], [-3.05, 8.35, 20.5], [1.94, 2.75, 20.56], [0.83, 5.42, 20.51], [-0.24, 8.09, 20.49], [-1.38, 10.71, 20.54], [-4.21, 10.96, 20.55], [3.62, 5.14, 20.52], [2.54, 7.82, 20.5], [1.43, 10.46, 20.53], [6.43, 4.88, 20.53], [5.32, 7.54, 20.53], [-4.74, 5.98, 20.51], [-5.87, 8.61, 20.51], [0.28, 13.1, 20.53], [-0.87, 3.03, 20.56], [-3.43, 4.99, 21.98], [-4.5, 7.65, 21.97], [0.4, 1.99, 22.04], [-0.69, 4.71, 21.98], [-1.68, 7.38, 21.95], [-2.86, 9.98, 22.02], [-5.72, 10.21, 22.03], [2.09, 4.4, 21.99], [1.09, 7.09, 21.97], [-0.03, 9.74, 22.0], [4.91, 4.15, 22.01], [3.82, 6.78, 22.0], [2.78, 9.49, 21.99], [-7.35, 7.91, 21.99], [-1.23, 12.38, 22.0], [6.56, 6.49, 22.03], [2.31, 2.56, 2.43], [3.79, 4.69, 2.35], [-3.72, 6.82, 2.39], [-2.2, 8.93, 2.37], [-3.68, 11.04, 2.45], [6.8, 4.69, 2.39], [-0.7, 2.57, 2.4], [0.78, 4.69, 2.3], [-0.73, 6.81, 2.36], [0.78, 8.93, 2.35], [-0.7, 11.05, 2.45], [-8.17, 8.93, 2.41], [2.27, 6.81, 2.36], [3.76, 8.92, 2.32], [-6.7, 6.82, 2.42], [-5.18, 8.93, 2.4], [5.27, 6.81, 2.38], [-2.23, 4.68, 2.3], [2.28, 4.68, 4.48], [3.78, 6.8, 4.46], [-3.7, 8.91, 4.53], [-2.2, 11.03, 4.53], [5.28, 4.68, 4.51], [-2.2, 2.57, 4.48], [-0.71, 4.68, 4.46], [0.78, 6.8, 4.46], [-0.71, 8.91, 4.5], [0.79, 11.04, 4.53], [8.27, 4.68, 4.53], [0.79, 2.56, 4.5], [2.28, 8.92, 4.48], [-5.2, 6.8, 4.51], [-6.69, 8.91, 4.54], [3.79, 2.56, 4.52], [-3.71, 4.69, 4.47], [-2.22, 6.8, 4.48], [2.29, 6.79, 6.56], [3.79, 8.91, 6.59], [-3.71, 11.02, 6.64], [6.76, 4.68, 6.63], [5.28, 6.8, 6.58], [-2.2, 4.68, 6.57], [-0.7, 6.79, 6.57], [0.79, 8.91, 6.59], [-0.72, 11.03, 6.64], [-8.2, 8.9, 6.65], [-0.71, 2.55, 6.6], [0.79, 4.67, 6.58], [-6.7, 6.79, 6.64], [-5.21, 8.9, 6.66], [2.28, 2.55, 6.63], [3.78, 4.67, 6.6], [-3.71, 6.79, 6.61], [-2.21, 8.91, 6.62], [2.3, 8.9, 8.68], [-5.2, 6.79, 8.84], [5.26, 4.69, 8.72], [-2.21, 2.56, 8.73], [-3.68, 4.68, 8.66], [-2.15, 6.79, 8.69], [-0.7, 8.9, 8.69], [0.74, 11.02, 8.8], [8.23, 4.68, 8.74], [0.77, 2.55, 8.76], [-0.69, 4.67, 8.64], [0.82, 6.79, 8.69], [-6.73, 8.89, 8.77], [3.75, 2.54, 8.79], [2.28, 4.68, 8.68], [3.79, 6.78, 8.69], [-3.71, 8.9, 8.74], [-2.25, 11.02, 8.8], [-6.94, 6.8, 10.95], [-5.23, 8.89, 10.88], [5.28, 6.83, 10.87], [-2.11, 4.67, 10.83], [-3.42, 6.77, 10.84], [-2.14, 8.89, 10.85], [-0.87, 11.04, 10.94], [-8.31, 8.94, 10.91], [-0.75, 2.61, 10.88], [0.79, 4.69, 10.86], [-0.58, 6.77, 10.8], [0.82, 8.86, 10.81], [2.2, 2.61, 10.9], [3.73, 4.69, 10.87], [2.34, 6.8, 10.84], [3.82, 8.8, 10.7], [-3.82, 11.05, 10.93], [6.68, 4.7, 10.89], [-3.53, 4.97, 13.22], [-4.59, 7.63, 13.31], [0.53, 2.08, 13.26], [-0.67, 4.71, 13.24], [-1.84, 7.31, 13.23], [-2.85, 10.04, 13.26], [-5.63, 10.3, 13.26], [2.19, 4.47, 13.26], [0.95, 7.02, 13.2], [-0.1, 9.76, 13.25], [5.04, 4.23, 13.28], [3.81, 6.76, 13.23], [2.66, 9.44, 13.27], [-7.34, 7.93, 13.31], [-1.12, 12.44, 13.3], [6.68, 6.55, 13.23], [-1.99, 5.68, 14.71], [-3.07, 8.36, 14.74], [2.0, 2.8, 14.73], [0.84, 5.43, 14.72], [-0.29, 8.07, 14.69], [-1.38, 10.75, 14.74], [-4.18, 11.02, 14.73], [3.67, 5.17, 14.74], [2.51, 7.78, 14.7], [1.41, 10.47, 14.75], [6.49, 4.92, 14.75], [5.33, 7.53, 14.69], [-4.79, 5.95, 14.74], [-5.87, 8.64, 14.77], [-8.66, 8.9, 14.77], [-0.82, 3.05, 14.71], [-3.46, 4.98, 16.16], [-4.57, 7.64, 16.18], [0.48, 2.08, 16.18], [-0.66, 4.72, 16.16], [-1.77, 7.36, 16.15], [-2.89, 10.02, 16.18], [-5.69, 10.29, 16.18], [2.16, 4.46, 16.17], [1.03, 7.1, 16.15], [-0.09, 9.75, 16.17], [4.97, 4.2, 16.18], [3.84, 6.83, 16.16], [2.71, 9.48, 16.17], [-7.37, 7.9, 16.2], [-1.2, 12.4, 16.19], [6.65, 6.58, 16.17], [-1.96, 5.69, 17.61], [-3.07, 8.35, 17.62], [1.97, 2.78, 17.64], [0.84, 5.42, 17.62], [-0.27, 8.08, 17.61], [-1.39, 10.72, 17.63], [-4.2, 10.99, 17.64], [3.65, 5.16, 17.63], [2.53, 7.8, 17.61], [1.41, 10.46, 17.63], [6.46, 4.9, 17.64], [5.33, 7.54, 17.62], [-4.76, 5.96, 17.62], [-5.88, 8.61, 17.64], [-8.69, 8.87, 17.64], [-0.84, 3.05, 17.63], [-3.45, 4.98, 19.07], [-4.57, 7.63, 19.08], [0.47, 2.07, 19.1], [-0.65, 4.71, 19.07], [-1.76, 7.37, 19.06], [-2.89, 10.01, 19.09], [-5.7, 10.27, 19.1], [2.15, 4.44, 19.08], [1.04, 7.1, 19.06], [-0.08, 9.75, 19.08], [4.96, 4.18, 19.1], [3.84, 6.83, 19.08], [2.73, 9.48, 19.08], [-7.38, 7.9, 19.09], [-1.21, 12.39, 19.1], [6.64, 6.56, 19.09], [-5.04, 6.1, 11.9]], "top_of_the_easiest_route_A": [[-6.64, 8.97, 0.27], [3.87, 2.61, 0.28], [-3.8, 4.73, 0.18], [-2.27, 6.85, 0.22], [-3.69, 8.99, 0.25], [-2.15, 11.09, 0.26], [8.36, 4.71, 0.3], [0.87, 2.57, 0.29], [-0.78, 4.68, 0.17], [0.72, 6.83, 0.22], [-0.74, 9.01, 0.24], [0.79, 11.09, 0.25], [2.31, 4.66, 0.25], [3.76, 6.8, 0.23], [2.21, 8.99, 0.21], [-5.24, 6.85, 0.24], [5.35, 4.68, 0.31], [-2.18, 2.55, 0.26], [-1.95, 5.71, 20.5], [-3.05, 8.35, 20.5], [1.94, 2.75, 20.56], [0.83, 5.42, 20.51], [-0.24, 8.09, 20.49], [-1.38, 10.71, 20.54], [-4.21, 10.96, 20.55], [3.62, 5.14, 20.52], [2.54, 7.82, 20.5], [1.43, 10.46, 20.53], [6.43, 4.88, 20.53], [5.32, 7.54, 20.53], [-4.74, 5.98, 20.51], [-5.87, 8.61, 20.51], [0.28, 13.1, 20.53], [-0.87, 3.03, 20.56], [-3.43, 4.99, 21.98], [-4.5, 7.65, 21.97], [0.4, 1.99, 22.04], [-0.69, 4.71, 21.98], [-1.68, 7.38, 21.95], [-2.86, 9.98, 22.02], [-5.72, 10.21, 22.03], [2.09, 4.4, 21.99], [1.09, 7.09, 21.97], [-0.03, 9.74, 22.0], [4.91, 4.15, 22.01], [3.82, 6.78, 22.0], [2.78, 9.49, 21.99], [-7.35, 7.91, 21.99], [-1.23, 12.38, 22.0], [6.56, 6.49, 22.03], [2.3, 2.53, 2.42], [3.78, 4.66, 2.35], [-3.72, 6.78, 2.38], [-2.21, 8.89, 2.37], [-3.69, 11.0, 2.44], [6.79, 4.66, 2.38], [-0.71, 2.54, 2.4], [0.76, 4.65, 2.3], [-0.74, 6.77, 2.36], [0.77, 8.89, 2.34], [-0.7, 11.01, 2.44], [-8.18, 8.89, 2.4], [2.26, 6.77, 2.36], [3.75, 8.88, 2.32], [-6.7, 6.78, 2.42], [-5.19, 8.89, 2.39], [5.26, 6.77, 2.38], [-2.24, 4.65, 2.3], [2.26, 4.62, 4.48], [3.76, 6.74, 4.47], [-3.72, 8.84, 4.51], [-2.22, 10.96, 4.51], [5.26, 4.62, 4.5], [-2.23, 2.51, 4.47], [-0.73, 4.62, 4.46], [0.76, 6.73, 4.47], [-0.73, 8.84, 4.5], [0.77, 10.96, 4.51], [8.25, 4.62, 4.51], [0.77, 2.51, 4.49], [2.26, 8.85, 4.48], [-5.22, 6.73, 4.49], [-6.71, 8.85, 4.52], [3.77, 2.5, 4.5], [-3.73, 4.62, 4.47], [-2.23, 6.73, 4.48], [2.25, 6.7, 6.58], [3.76, 8.82, 6.59], [-3.74, 10.94, 6.62], [6.72, 4.58, 6.59], [5.25, 6.7, 6.58], [-2.23, 4.58, 6.58], [-0.74, 6.69, 6.59], [0.76, 8.81, 6.61], [-0.75, 10.92, 6.61], [-8.23, 8.81, 6.6], [-0.74, 2.47, 6.58], [0.76, 4.58, 6.58], [-6.72, 6.69, 6.61], [-5.21, 8.81, 6.6], [2.26, 2.47, 6.6], [3.74, 4.59, 6.59], [-3.73, 6.7, 6.6], [-2.24, 8.81, 6.62], [2.26, 8.76, 8.7], [-5.22, 6.65, 8.76], [5.22, 4.57, 8.7], [-2.24, 2.44, 8.73], [-3.72, 4.54, 8.67], [-2.24, 6.66, 8.74], [-0.77, 8.77, 8.71], [0.73, 10.81, 8.72], [8.18, 4.55, 8.66], [0.74, 2.43, 8.71], [-0.74, 4.54, 8.68], [0.76, 6.67, 8.72], [-6.72, 8.78, 8.67], [3.71, 2.45, 8.76], [2.24, 4.56, 8.68], [3.76, 6.67, 8.71], [-3.76, 8.79, 8.72], [-2.29, 10.89, 8.77], [-6.7, 6.54, 10.88], [-5.3, 8.76, 10.86], [5.27, 6.67, 10.86], [-2.17, 4.53, 10.86], [-3.71, 6.6, 10.83], [-2.31, 8.72, 10.87], [-0.93, 10.8, 10.92], [-8.26, 8.4, 10.51], [-0.72, 2.4, 10.84], [0.76, 4.57, 10.88], [-0.7, 6.63, 10.81], [0.77, 8.72, 10.84], [2.14, 2.43, 10.89], [3.68, 4.54, 10.88], [2.3, 6.66, 10.83], [3.84, 8.73, 10.84], [-3.88, 10.92, 10.9], [6.65, 4.53, 10.86], [-3.5, 4.99, 13.25], [-4.54, 7.66, 13.27], [0.55, 2.28, 13.41], [-0.68, 4.76, 13.26], [-1.8, 7.34, 13.25], [-2.82, 10.07, 13.26], [-5.59, 10.35, 13.26], [2.21, 4.53, 13.27], [0.97, 7.07, 13.22], [-0.08, 9.81, 13.24], [5.06, 4.26, 13.27], [3.81, 6.8, 13.22], [2.68, 9.52, 13.25], [-7.31, 8.04, 13.22], [-1.11, 12.48, 13.31], [6.67, 6.58, 13.25], [-1.98, 5.72, 14.73], [-3.06, 8.39, 14.73], [2.05, 2.85, 14.8], [0.84, 5.47, 14.73], [-0.28, 8.11, 14.71], [-1.36, 10.78, 14.73], [-4.15, 11.04, 14.73], [3.68, 5.21, 14.74], [2.52, 7.83, 14.69], [1.43, 10.52, 14.71], [6.51, 4.95, 14.76], [5.33, 7.56, 14.7], [-4.78, 5.99, 14.72], [-5.86, 8.67, 14.73], [-8.65, 8.95, 14.77], [-0.86, 3.1, 14.79], [-3.46, 5.01, 16.16], [-4.57, 7.66, 16.17], [0.5, 2.11, 16.23], [-0.65, 4.75, 16.18], [-1.76, 7.4, 16.16], [-2.87, 10.05, 16.18], [-5.67, 10.31, 16.19], [2.17, 4.49, 16.18], [1.04, 7.13, 16.15], [-0.07, 9.78, 16.16], [4.99, 4.22, 16.18], [3.85, 6.86, 16.16], [2.72, 9.51, 16.16], [-7.36, 7.93, 16.17], [-1.18, 12.43, 16.19], [6.66, 6.6, 16.19], [-1.96, 5.71, 17.62], [-3.07, 8.36, 17.62], [1.98, 2.8, 17.65], [0.85, 5.45, 17.63], [-0.26, 8.1, 17.61], [-1.38, 10.74, 17.63], [-4.19, 11.01, 17.64], [3.66, 5.18, 17.64], [2.54, 7.83, 17.61], [1.42, 10.48, 17.62], [6.47, 4.92, 17.65], [5.34, 7.56, 17.63], [-4.76, 5.98, 17.62], [-5.87, 8.63, 17.63], [-8.68, 8.89, 17.65], [-0.84, 3.07, 17.65], [-3.45, 4.99, 19.07], [-4.56, 7.64, 19.07], [0.47, 2.08, 19.11], [-0.65, 4.72, 19.08], [-1.76, 7.38, 19.06], [-2.88, 10.02, 19.09], [-5.69, 10.28, 19.1], [2.15, 4.46, 19.09], [1.04, 7.11, 19.06], [-0.07, 9.76, 19.08], [4.96, 4.19, 19.1], [3.84, 6.84, 19.08], [2.73, 9.49, 19.07], [-7.37, 7.9, 19.09], [-1.21, 12.4, 19.1], [6.64, 6.57, 19.1], [-8.54, 9.45, 11.98]]}, "run_times": ["search for forms and paths on the learned potential PET-MAD (221 atoms): 4,822 s on 16 vCPUs (AMD EPYC).", "r²SCAN relaxations of forms, paths and saddles in the DFT code, 30 runs (221 atoms): 24 to 159 s each on one H100.", "force constants on the learned potential PET-MAD, from which DFT's optimiser starts, 28 runs (221 atoms): 48 to 293 s each on 8 vCPUs (AMD EPYC, Intel Xeon).", "search for forms and paths on the learned potential PET-MAD, 12 runs (129 to 221 atoms): 4 to 977 s each on 8 vCPUs (AMD EPYC, Intel Xeon).", "r²SCAN relaxations of forms, paths and saddles in the DFT code (221 atoms): 4,645 s on 16 vCPUs (Intel Xeon 6975P-C).", "r²SCAN single point, with a search for lower electronic states, in the DFT code, 19 runs (129 to 433 atoms): 38 to 110 s each on one H100.", "PBEsol stresses of the perfect crystal, for its lattice, in the DFT code (2 atoms): 8 s on 16 vCPUs (AMD EPYC).", "PBEsol single point, with a search for lower electronic states, in the DFT code, 5 runs (129 to 221 atoms): 21 to 42 s each on one H100.", "RPBE stresses of the perfect crystal, for its lattice, in the DFT code (2 atoms): 8 s on 16 vCPUs (AMD EPYC).", "RPBE single point, with a search for lower electronic states, in the DFT code, 5 runs (129 to 221 atoms): 21 to 39 s each on one H100.", "r²SCAN single point, with a search for lower electronic states, in the DFT code (220 atoms): 68 s on one H200.", "PBEsol single point, with a search for lower electronic states, in the DFT code, 2 runs (128 to 220 atoms): 20 to 36 s each on one H200.", "RPBE single point, with a search for lower electronic states, in the DFT code, 2 runs (128 to 220 atoms): 28 to 39 s each on one H200.", "r²SCAN relaxations of forms, paths and saddles in the DFT code, 3 runs (129 atoms): 896 to 2,628 s each on 8 vCPUs (Intel Xeon).", "r²SCAN single point, with a search for lower electronic states, in the DFT code (128 atoms): 322 s on 16 vCPUs (AMD EPYC).", "r²SCAN relaxation (129 atoms): 217 s on 8 vCPUs (AMD EPYC).", "r²SCAN relaxation, 2 runs (433 atoms): 28 to 35 s each on one H100."]}